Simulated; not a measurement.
{"formula": "BaAl2O4", "space_group": "P2_12_12_1", "property": "Bader charges", "method": {"name": "r²SCAN, with Bader's analysis of the density", "program": "our DFT code", "known_error": "In our tests on over 100 crystals, our DFT code's and VASP's mean charges of an element differed by 0.01 e in the median, and by about 0.3 e at most, in perchlorates, where our DFT code's match a calculation with all the electrons."}, "notes": ["A Bader charge is not an oxidation state: in a salt it's usually smaller, and in an alloy it also counts how the atoms share the space.", "Our own script averages the atoms' charges, and gives any maximum of the density on a bond between two like atoms of a non-metal or metalloid to those atoms.", "The remaining notes are on the crystal's structure and ground state.", "The gap in r²SCAN is typically 20 to 30% too narrow, by our tests."], "values": {"mean_charges_e": {"Ba": 1.64, "Al": 2.56, "O": -1.69}, "mean_basin_volumes_Å3": {"Ba": 25.4, "Al": 3.5, "O": 17.8}}, "structure": {"cell": {"a": 5.226, "b": 8.827, "c": 9.04}, "sites": [["Ba", "4a", 0.0042, 0.004, 0.2523], ["Al", "4a", 0.0122, 0.3086, 0.9183], ["Al", "4a", 0.0154, 0.6993, 0.9166], ["O", "4a", 0.0705, 0.5038, 0.9209], ["O", "4a", 0.1416, 0.7634, 0.7482], ["O", "4a", 0.1826, 0.7734, 0.069], ["O", "4a", 0.1855, 0.775, 0.429]], "relaxed_in": "r²SCAN", "starting_structure": "a guess, made by putting other elements into another crystal's structure, and relaxing or resizing it with learned potentials"}, "ground_state": {"method": "r²SCAN", "program": "our DFT code", "energy_above_hull_meV_per_atom": 0, "magnetic_order": "none"}, "notes_on_the_results": {"notes": ["The remaining notes are on the crystal's structure and ground state.", "The crystal's relaxation began in space group P2_1 with 28 atoms in the primitive cell, and ended within 0.03 Å of the higher symmetry of space group P2_12_12_1."]}, "run_times": {"this_property": ["Our DFT code, r²SCAN single point with Bader charges (28 atoms, 90 k-points): 28 s on 16 vCPUs (AMD EPYC)."]}}